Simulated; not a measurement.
{"material": "amorphous Al₅₁Y₂₉Si₂₀ oxide", "family": "silicate, aluminate and oxynitride glasses", "design": {"Al": 51, "Mg": 0, "Sr": 0, "La": 0, "Y": 29, "Sc": 0, "Ta": 0, "Ti": 0, "nitrogen": 0}, "nominal_atomic_percent": {"Al": 19.61, "Y": 11.15, "Si": 7.69, "O": 61.54}, "method": "One small cell of this glass, which a learned potential quenched from the melt. r²SCAN in the DFT code relaxed the atoms without spin, in a cell whose volume the potential had set, and HSE06 was run on the result. A gap lies between a cell's highest filled and lowest empty levels at Γ, so tail and defect states count. The formation energy is from the elements' crystals and O₂ and N₂ molecules, with no correction. The quench is many orders of magnitude faster than any real melt's, and the glass has no hydrogen or pores, so a deposited film may be denser or lighter. This composition may crystallise or unmix when it is really melted.", "check_against_measurements": "None of these values has been checked against measurements.", "atoms_in_the_cell": {"Al": 16, "O": 48, "Si": 6, "Y": 8}, "shows_crystalline_order": false, "formation_energy_ev_per_atom": -3.27, "r2scan_gap_ev": 4.452, "hse06_gap_ev": 5.501, "relaxation": {"converged": true, "steps": 7, "energy_change_ev": -0.077, "largest_force_left_ev_per_angstrom": 0.036}, "structure_from_the_learned_potential": {"cubic_cell_side_angstrom": 9.979, "positions_angstrom": {"Al": [[6.28, 7.649, 3.032], [2.443, 9.659, 9.545], [5.445, 5.109, 3.624], [2.356, 5.659, 0.098], [8.617, 5.57, 4.593], [6.075, 5.033, 9.519], [5.41, 9.684, 8.489], [9.23, 8.416, 3.658], [4.403, 7.415, 1.284], [7.878, 0.73, 3.475], [3.191, 1.06, 7.024], [1.836, 6.185, 7.139], [4.413, 3.192, 1.271], [7.75, 9.018, 0.545], [4.557, 7.044, 8.411], [1.071, 3.355, 5.739]], "O": [[0.494, 1.758, 6.227], [1.453, 4.424, 7.169], [2.439, 8.394, 3.69], [2.861, 9.558, 5.954], [4.991, 8.914, 2.017], [2.044, 9.524, 1.296], [2.617, 7.005, 1.322], [2.896, 6.391, 8.546], [1.052, 3.001, 3.89], [0.677, 5.243, 9.821], [8.761, 9.174, 7.213], [8.925, 8.045, 9.577], [7.447, 8.803, 3.76], [7.785, 5.251, 9.511], [4.876, 6.493, 2.705], [7.161, 0.997, 5.212], [2.967, 2.318, 5.79], [3.814, 0.805, 3.617], [7.106, 3.447, 7.107], [2.823, 6.914, 5.899], [0.08, 2.906, 1.363], [5.079, 6.421, 0.035], [5.395, 4.428, 5.301], [1.165, 8.977, 8.612], [4.022, 8.797, 9.333], [2.502, 1.241, 8.668], [9.456, 4.328, 5.567], [0.201, 6.858, 7.505], [5.755, 8.117, 7.667], [4.925, 0.881, 7.283], [6.183, 1.183, 2.777], [8.344, 0.275, 1.628], [7.018, 5.978, 3.758], [9.656, 0.086, 3.966], [9.142, 2.61, 8.795], [9.17, 7.21, 4.872], [7.248, 7.596, 1.485], [4.799, 3.647, 2.94], [6.794, 0.157, 9.487], [7.445, 5.893, 6.356], [3.07, 4.092, 0.495], [5.003, 8.14, 4.822], [9.369, 4.941, 2.969], [8.352, 2.501, 3.14], [5.373, 5.327, 7.859], [0.253, 7.764, 2.32], [4.169, 1.439, 1.095], [5.911, 3.524, 0.378]], "Si": [[3.392, 8.214, 5.113], [4.754, 0.544, 2.315], [1.808, 8.208, 2.177], [9.765, 8.312, 8.187], [9.744, 3.327, 2.913], [6.294, 4.749, 6.619]], "Y": [[7.827, 2.164, 0.691], [7.137, 8.16, 5.944], [9.081, 4.796, 7.778], [8.996, 6.187, 1.071], [1.689, 0.845, 4.411], [1.257, 2.936, 9.497], [5.195, 2.095, 4.851], [8.471, 1.484, 6.883]]}}, "structure_relaxed_by_dft": {"cubic_cell_side_angstrom": 9.979, "positions_angstrom": {"Al": [[6.25, 7.681, 3.024], [2.444, 9.663, 9.596], [5.426, 5.148, 3.59], [2.369, 5.679, 0.111], [8.614, 5.574, 4.569], [6.089, 5.008, 9.522], [5.39, 9.643, 8.519], [9.23, 8.43, 3.661], [4.423, 7.524, 1.174], [7.87, 0.743, 3.492], [3.18, 1.039, 7.048], [1.832, 6.161, 7.131], [4.42, 3.211, 1.271], [7.763, 9.024, 0.53], [4.579, 6.922, 8.34], [1.038, 3.353, 5.731]], "O": [[0.442, 1.758, 6.205], [1.435, 4.405, 7.172], [2.43, 8.385, 3.701], [2.855, 9.536, 5.963], [5.008, 8.962, 2.044], [1.999, 9.56, 1.341], [2.627, 7.051, 1.296], [2.897, 6.374, 8.532], [1.051, 3.009, 3.891], [0.69, 5.255, 9.844], [8.791, 9.143, 7.219], [8.95, 8.041, 9.581], [7.446, 8.807, 3.756], [7.793, 5.254, 9.511], [4.881, 6.529, 2.621], [7.162, 0.992, 5.237], [2.946, 2.295, 5.816], [3.812, 0.84, 3.628], [7.117, 3.437, 7.085], [2.846, 6.886, 5.898], [0.107, 2.891, 1.367], [5.085, 6.407, 9.978], [5.402, 4.445, 5.28], [1.213, 8.934, 8.62], [4.039, 8.789, 9.48], [2.473, 1.224, 8.689], [9.445, 4.347, 5.561], [0.208, 6.835, 7.51], [5.685, 8.094, 7.642], [4.894, 0.846, 7.333], [6.178, 1.215, 2.811], [8.339, 0.281, 1.619], [7.004, 6.001, 3.748], [9.647, 0.097, 3.969], [9.161, 2.633, 8.796], [9.157, 7.211, 4.864], [7.235, 7.614, 1.467], [4.787, 3.667, 2.94], [6.82, 0.123, 9.438], [7.423, 5.9, 6.358], [3.084, 4.11, 0.485], [4.996, 8.112, 4.805], [9.352, 4.932, 2.948], [8.367, 2.506, 3.136], [5.37, 5.27, 7.85], [0.255, 7.754, 2.331], [4.179, 1.462, 1.104], [5.938, 3.519, 0.408]], "Si": [[3.394, 8.206, 5.118], [4.757, 0.584, 2.335], [1.805, 8.209, 2.19], [9.8, 8.289, 8.197], [9.754, 3.328, 2.907], [6.3, 4.731, 6.599]], "Y": [[7.872, 2.18, 0.709], [7.15, 8.158, 5.934], [9.069, 4.79, 7.757], [8.987, 6.197, 1.058], [1.682, 0.846, 4.411], [1.264, 2.96, 9.502], [5.191, 2.109, 4.851], [8.461, 1.445, 6.925]]}}, "run_times": ["a learned potential's quench at 7 K/ps in LAMMPS, 4 melts to a run, 4 runs (398 to 403 atoms): 3,004 to 3,805 s each on 4 vCPUs (AMD EPYC, Intel Xeon).", "a learned potential's quench of 6 small cells in LAMMPS (78 atoms): 220 s on 4 vCPUs (AMD EPYC).", "r²SCAN relaxation, 6 runs (78 atoms): 13 to 44 s each on 16 vCPUs (AMD EPYC).", "r²SCAN single point, 6 runs (78 atoms): 5 to 11 s each on 16 vCPUs (AMD EPYC).", "HSE06 single point, 6 runs (78 atoms): 15 to 39 s each on 16 vCPUs (AMD EPYC, Intel Xeon)."]}